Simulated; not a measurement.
{"material": "P4/nmm ZrSiS(001) on Pbcn CaNb₂O₆(010)", "family": "metals on semiconductors and insulators", "design": {"substrate": "CaNb2O6", "film": "ZrSiS", "fit": 1}, "method": "One abrupt interface between two stoichiometric slabs in vacuum, at 0 K, with the film strained to the substrate. Indices are on the axes of each space group's standard setting. Each crystal was relaxed beforehand in r²SCAN+rVV10 in VASP. The learned potential PET-MAD ranked its faces and endings, and with D3 chose the arrangement, and but for magnetic metals and some other magnets set the film's thinning and inner displacements and each slab's far face, which DFT holds as they are. r²SCAN+rVV10 in our DFT code (PAW, 480 eV, dipole correction) relaxed up to 6 Å on each side of the interface, and the same atoms of each slab alone, for up to three pairs of endings. The values are those of the pair with the highest work of separation less the cost of its two cuts, which is the potential's less what the bare slabs gain in DFT. Band edges are those of the unstrained bulk crystals in HSE06, plus any spin–orbit shift from r²SCAN in VASP, lined up by the atoms' potentials in each slab's middle, and followed to the interface along any field there.", "check_against_measurements": {"summary": "The barriers were compared with published measurements on 249 pairs, whatever face was measured and with a pair's two barriers related by its measured gap, and were 0.45 eV off for electrons and 0.53 for holes (root mean square), with the largest misses on wide gaps. Their differences between two substrates under one metal beat predicting none, though for electrons only narrowly without the gaps of over 5 eV, but those between two metals on one substrate didn't: they were 0.44 eV off against 0.38, though 70% of those measured at 0.2 eV or more had the right sign. The works were compared with those of 62 pairs, mostly from liquid drops on ceramics or glass and then raised by 28% (the median by which the solid metals' calculated surface energies exceed their liquids' measured surface tensions), and were 0.76 J/m² too high on average, most of all on nitrides, SiC and diamond, and their differences were worse than predicting none (1.04 against 0.54 J/m²). The dipole is unchecked. Where two metals' barriers were calculated to differ by 0.65 eV or more, the measured difference was typically a third of that, so a ranking of metals is the calculation's, and may not hold in real contacts. The 25 electron barriers that were calculated at 0.6 eV or less, with 1.5 eV or more for holes, were 0.5 eV too low on average. About a fifth of the library was added after this comparison: most of its magnets, ordered alloys and semimetals, every crystal of over 24 atoms, and those with Pr, Nd or a noble gas. Eleven electron barriers with those metals, seven of them Cr's, were then 0.77 eV off, or 0.43 without Cr on BN, which was 2.2 eV too low. Three more were stopped unfinished.", "properties": {"electron barrier": {"bar": "missed, with an error in a change of substrate of 0.63 eV, against a bar of 0.40 and 1.31 for predicting no change", "least_change_taken_as_resolved": "0.65 eV"}, "hole barrier": {"bar": "missed, with an error in a change of substrate of 0.80 eV, against a bar of 0.40 and 1.71 for predicting no change", "least_change_taken_as_resolved": "0.8 eV"}}, "failed": {"a barrier's change between two metals on one substrate": "an error of 0.44 eV, against a bar of 0.40 and 0.38 for predicting no change", "work of separation": "an error in a change of 1.04 J/m², against a bar of 0.45 and 0.54 for predicting no change"}}, "known_limit": "Against measurements of liquid metals on crystals with a gap, this method's works of separation did worse than predicting no change. They are those of ideal, clean faces, and can be many times the measured ones, above all on diamond, SiC and nitrides.", "warnings": ["Only those faces of CaNb₂O₆ that have small cells were tried, so it may have one of lower energy.", "Nothing tests how far the two crystals would react in time, or whether this interface could be grown. Other faces, endings or oxygen contents can give very different values."], "caution": "Some of these results are doubtful; see the notes after them.", "substrate": {"formula": "CaNb2O6", "space_group": "Pbcn", "lattice_lengths_A": [14.981, 5.737, 5.206], "face": "(010)", "cells_in_the_ending": 1, "outer_planes_before_relaxing": "O₄, Nb₂O₂ at 0.5 Å, Ca₂ at 1.0 Å, Nb₂O₂ at 1.5 Å", "on_the_relaxed_bare_face": "each element's outermost atom lies at a depth of 0.0 Å for O, 1.0 Å for Ca and 1.0 Å for Nb", "hse06_gap_eV": 5.28, "r2scan_rvv10_gap_without_spin_orbit_coupling_eV": 4.18, "spin_orbit_coupling_included": true, "bare_ionisation_energy_eV": 8.63, "bare_electron_affinity_eV": 3.35}, "film": {"formula": "ZrSiS", "space_group": "P4/nmm", "lattice_lengths_A": [3.544, 3.544, 8.116], "face": "(001)", "cells_in_the_ending": 1, "outer_planes_before_relaxing": "S, Zr at 0.9 Å", "on_the_relaxed_bare_face": "each element's outermost atom lies at a depth of 0.0 Å for S, 1.0 Å for Zr and 3.1 Å for Si", "note": "The lattice lengths are the unstrained crystal's, and the bare levels the strained film's.", "bare_work_function_eV": 4.86}, "fit": "6 cells of ZrSiS(001) on 1 of CaNb₂O₆(010), with [110] along [001], in 78.0 Å² and 198 atoms; the film is strained by +3.9% and −0.4% in the plane and −1.0% along its normal", "values": {"electron_barrier_eV": 0.88, "hole_barrier_eV": 4.41, "work_of_separation_J_per_m2": 1.27, "shortest_distance_across_A": 2.22, "interface_dipole_eV": 0.64}, "standard_errors": {}, "definitions": {"electron_barrier_eV": "The substrate's conduction edge less the Fermi level.", "hole_barrier_eV": "The Fermi level less the substrate's valence edge.", "work_of_separation_J_per_m2": "The energy to part the interface into two relaxed slabs, with the film still strained.", "shortest_distance_across_A": "The shortest distance between an atom of the substrate and one of the film.", "interface_dipole_eV": "How far joining raises the film's levels against the substrate's, from where a common vacuum level puts them."}, "search": ["the learned potential PET-MAD, with D3's dispersion, relaxed 32 placings, and has a work of separation of 1.31 J/m² for this one", "CaNb₂O₆ ends, before relaxing and in one cell of its face, in O₄, Nb₂O₂ at 0.5 Å, Ca₂ at 1.0 Å, Nb₂O₂ at 1.5 Å", "ZrSiS ends, before relaxing and in one cell of its face, in S, Zr at 0.9 Å"], "other_endings": [], "bonding": "shortest distance across 2.22 Å (Zr–O, the film's atom first); contacts within 1.17 times their covalent radii and 0.7 Å of both atoms' shortest: Zr–O 7.7 per nm² at 2.22–2.55 Å, S–Nb 5.1 per nm² at 2.69–2.88 Å, S–Ca 5.1 per nm² at 2.99–3.17 Å", "structure": {"cell_A": [[5.206, 0.0, 0.0], [0.0, 14.981, 0.0], [0.0, 0.0, 48.0]], "symbols": "O O O O O O Nb Nb Ca Ca Nb Nb O O O O O O O O O O O O Nb Nb Ca Ca Nb Nb O O O O O O O O O O O O Nb Nb Ca Ca Nb Nb O O O O O O O O O O O O Nb Nb Ca Ca Nb Nb O O O O O O O O O O O O Nb Nb Ca Ca Nb Nb O O O O O O O O O O O O Nb Nb Ca Ca Nb Nb O O O O O O O O O O O O Nb Nb Ca Ca Nb Nb O O O O O O S Zr Si Si Zr S S Zr Si Si Zr S S Zr Si Si Zr S S Zr Si Si Zr S S Zr Si Si Zr S S Zr Si Si Zr S S Zr Si Si Zr S S Zr Si Si Zr S S Zr Si Si Zr S S Zr Si Si Zr S S Zr Si Si Zr S S Zr Si Si Zr S", "substrate_atoms": 126, "positions_from_the_learned_potential_A": [[2.27, 13.39, 6.61], [0.32, 1.59, 6.6], [3.01, 8.97, 6.85], [4.8, 6.01, 6.85], [4.85, 11.35, 7.04], [2.95, 3.64, 7.04], [1.14, 12.49, 7.64], [1.45, 2.49, 7.63], [1.3, 7.49, 7.62], [3.9, 14.98, 7.81], [3.77, 10.05, 8.03], [4.03, 4.93, 8.03], [2.17, 11.18, 8.55], [0.43, 3.8, 8.55], [0.38, 13.77, 8.65], [2.22, 1.21, 8.64], [0.05, 9.01, 8.69], [2.56, 5.98, 8.7], [5.18, 6.03, 9.54], [2.63, 8.95, 9.54], [4.76, 1.37, 9.67], [3.04, 13.61, 9.67], [3.14, 3.83, 9.94], [4.67, 11.15, 9.94], [1.46, 5.07, 10.25], [1.15, 9.91, 10.25], [1.3, 14.98, 10.45], [3.9, 7.49, 10.77], [4.15, 2.49, 10.92], [3.66, 12.5, 10.92], [0.61, 3.67, 11.28], [2.0, 11.31, 11.28], [2.09, 6.21, 11.47], [0.51, 8.78, 11.46], [2.68, 1.48, 11.63], [5.13, 13.5, 11.63], [2.54, 13.5, 12.41], [0.06, 1.48, 12.41], [3.09, 8.82, 12.56], [4.72, 6.16, 12.56], [4.56, 11.34, 12.81], [3.25, 3.64, 12.81], [1.04, 12.51, 13.09], [1.56, 2.47, 13.09], [1.3, 7.49, 13.31], [3.9, 0.0, 13.6], [3.64, 9.96, 13.81], [4.16, 5.02, 13.81], [1.96, 11.13, 14.1], [0.65, 3.85, 14.1], [0.49, 13.65, 14.35], [2.11, 1.33, 14.35], [5.15, 8.97, 14.5], [2.66, 6.01, 14.5], [0.06, 6.01, 15.28], [2.54, 8.97, 15.28], [4.72, 1.33, 15.43], [3.09, 13.65, 15.43], [3.25, 3.85, 15.68], [4.56, 11.13, 15.68], [1.56, 5.02, 15.96], [1.04, 9.96, 15.96], [1.3, 0.0, 16.18], [3.9, 7.49, 16.47], [4.16, 2.47, 16.68], [3.64, 12.51, 16.68], [0.65, 3.64, 16.97], [1.96, 11.34, 16.97], [2.11, 6.16, 17.21], [0.49, 8.82, 17.21], [2.66, 1.48, 17.37], [5.15, 13.5, 17.37], [2.54, 13.5, 18.15], [0.06, 1.48, 18.15], [3.09, 8.82, 18.3], [4.72, 6.16, 18.3], [4.56, 11.34, 18.55], [3.25, 3.64, 18.55], [1.04, 12.51, 18.83], [1.56, 2.47, 18.83], [1.3, 7.49, 19.04], [3.9, 0.0, 19.34], [3.64, 9.96, 19.55], [4.16, 5.02, 19.55], [1.96, 11.13, 19.83], [0.65, 3.85, 19.83], [0.49, 13.65, 20.08], [2.11, 1.33, 20.08], [5.15, 8.97, 20.23], [2.66, 6.01, 20.23], [0.07, 6.01, 21.03], [2.53, 8.97, 21.03], [4.71, 1.31, 21.19], [3.1, 13.67, 21.19], [3.25, 3.84, 21.39], [4.56, 11.15, 21.39], [1.56, 5.02, 21.68], [1.05, 9.97, 21.68], [1.31, 14.98, 21.89], [3.9, 7.49, 22.15], [4.14, 2.47, 22.4], [3.67, 12.51, 22.4], [0.63, 3.64, 22.75], [1.98, 11.34, 22.75], [2.15, 6.15, 22.93], [0.45, 8.83, 22.93], [2.67, 1.49, 23.15], [5.14, 13.5, 23.15], [2.51, 13.5, 23.89], [0.09, 1.48, 23.9], [3.03, 8.82, 23.98], [4.77, 6.16, 23.98], [4.72, 11.26, 24.17], [3.09, 3.73, 24.17], [1.1, 12.45, 24.61], [1.5, 2.54, 24.61], [1.3, 7.49, 24.67], [3.9, 0.0, 24.89], [3.77, 9.93, 25.15], [4.03, 5.06, 25.16], [2.27, 11.23, 25.63], [0.33, 3.76, 25.63], [0.29, 13.55, 25.82], [2.31, 1.44, 25.82], [5.08, 8.83, 25.92], [2.73, 6.16, 25.92], [2.6, 6.25, 41.4], [2.6, 3.75, 40.47], [1.3, 5.0, 38.32], [3.9, 5.0, 38.32], [2.6, 6.24, 36.17], [2.6, 3.75, 35.31], [2.6, 6.25, 33.35], [2.6, 3.75, 32.49], [1.32, 5.0, 30.34], [3.92, 4.99, 30.34], [2.63, 6.24, 28.13], [2.75, 3.75, 27.39], [2.6, 11.24, 41.4], [2.6, 8.74, 40.47], [1.3, 9.99, 38.32], [3.9, 9.99, 38.32], [2.6, 11.24, 36.17], [2.6, 8.74, 35.31], [2.6, 11.24, 33.35], [2.6, 8.74, 32.49], [1.28, 9.99, 30.34], [3.88, 10.0, 30.33], [2.52, 11.28, 28.18], [2.56, 8.8, 27.3], [5.2, 8.74, 41.4], [5.2, 6.25, 40.47], [3.9, 7.49, 38.32], [1.3, 7.49, 38.32], [5.2, 8.74, 36.17], [5.2, 6.25, 35.31], [5.2, 8.74, 33.35], [5.2, 6.25, 32.49], [3.9, 7.49, 30.33], [1.3, 7.5, 30.32], [5.17, 8.76, 28.13], [0.04, 6.19, 27.3], [2.6, 1.25, 41.4], [2.6, 13.74, 40.47], [1.3, 0.0, 38.32], [3.9, 0.0, 38.32], [2.6, 1.25, 36.17], [2.6, 13.74, 35.31], [2.6, 1.25, 33.35], [2.6, 13.74, 32.49], [1.3, 0.0, 30.33], [3.9, 0.0, 30.33], [2.57, 1.25, 28.14], [2.7, 13.75, 27.33], [5.2, 13.74, 41.4], [5.2, 11.24, 40.47], [3.9, 12.49, 38.32], [1.3, 12.49, 38.32], [5.2, 13.74, 36.17], [5.2, 11.24, 35.31], [5.2, 13.74, 33.35], [5.2, 11.24, 32.49], [3.89, 12.5, 30.34], [1.28, 12.5, 30.34], [0.02, 13.74, 28.14], [5.05, 11.24, 27.39], [5.2, 3.75, 41.4], [5.2, 1.25, 40.47], [3.9, 2.5, 38.32], [1.3, 2.5, 38.32], [5.2, 3.75, 36.17], [5.2, 1.25, 35.31], [5.2, 3.75, 33.35], [5.2, 1.25, 32.49], [3.91, 2.49, 30.34], [1.32, 2.49, 30.34], [0.07, 3.71, 28.19], [5.1, 1.24, 27.33]], "relaxed_positions_A": [[2.27, 13.39, 6.61], [0.32, 1.59, 6.6], [3.01, 8.97, 6.85], [4.8, 6.01, 6.85], [4.85, 11.35, 7.04], [2.95, 3.64, 7.04], [1.14, 12.49, 7.64], [1.45, 2.49, 7.63], [1.3, 7.49, 7.62], [3.9, 14.98, 7.81], [3.77, 10.05, 8.03], [4.03, 4.93, 8.03], [2.17, 11.18, 8.55], [0.43, 3.8, 8.55], [0.38, 13.77, 8.65], [2.22, 1.21, 8.64], [0.05, 9.01, 8.69], [2.56, 5.98, 8.7], [5.18, 6.03, 9.54], [2.63, 8.95, 9.54], [4.76, 1.37, 9.67], [3.04, 13.61, 9.67], [3.14, 3.83, 9.94], [4.67, 11.15, 9.94], [1.46, 5.07, 10.25], [1.15, 9.91, 10.25], [1.3, 14.98, 10.45], [3.9, 7.49, 10.77], [4.15, 2.49, 10.92], [3.66, 12.5, 10.92], [0.61, 3.67, 11.28], [2.0, 11.31, 11.28], [2.09, 6.21, 11.47], [0.51, 8.78, 11.46], [2.68, 1.48, 11.63], [5.13, 13.5, 11.63], [2.54, 13.5, 12.41], [0.06, 1.48, 12.41], [3.09, 8.82, 12.56], [4.72, 6.16, 12.56], [4.56, 11.34, 12.81], [3.25, 3.64, 12.81], [1.04, 12.51, 13.09], [1.56, 2.47, 13.09], [1.3, 7.49, 13.31], [3.9, 0.0, 13.6], [3.64, 9.96, 13.81], [4.16, 5.02, 13.81], [1.96, 11.13, 14.1], [0.65, 3.85, 14.1], [0.49, 13.65, 14.35], [2.11, 1.33, 14.35], [5.15, 8.97, 14.5], [2.66, 6.01, 14.5], [0.06, 6.01, 15.28], [2.54, 8.97, 15.28], [4.72, 1.33, 15.43], [3.09, 13.65, 15.43], [3.25, 3.85, 15.68], [4.56, 11.13, 15.68], [1.56, 5.02, 15.96], [1.04, 9.96, 15.96], [1.3, 0.0, 16.18], [3.9, 7.49, 16.47], [4.16, 2.47, 16.68], [3.64, 12.51, 16.68], [0.65, 3.64, 16.97], [1.96, 11.34, 16.97], [2.11, 6.16, 17.21], [0.49, 8.82, 17.21], [2.66, 1.48, 17.37], [5.15, 13.5, 17.37], [2.54, 13.5, 18.15], [0.06, 1.48, 18.15], [3.09, 8.82, 18.3], [4.72, 6.16, 18.3], [4.56, 11.34, 18.55], [3.25, 3.64, 18.55], [1.04, 12.51, 18.83], [1.56, 2.47, 18.83], [1.3, 7.49, 19.04], [3.9, 0.0, 19.34], [3.64, 9.96, 19.55], [4.16, 5.02, 19.55], [1.96, 11.13, 19.83], [0.65, 3.85, 19.83], [0.49, 13.65, 20.08], [2.11, 1.33, 20.08], [5.15, 8.97, 20.23], [2.66, 6.01, 20.23], [0.07, 6.0, 21.01], [2.53, 8.98, 21.01], [4.71, 1.32, 21.17], [3.1, 13.67, 21.17], [3.24, 3.83, 21.38], [4.57, 11.15, 21.38], [1.56, 5.0, 21.7], [1.04, 9.98, 21.7], [1.3, 14.98, 21.94], [3.9, 7.49, 22.16], [4.14, 2.46, 22.41], [3.67, 12.52, 22.41], [0.61, 3.65, 22.73], [1.99, 11.33, 22.73], [2.15, 6.16, 22.93], [0.45, 8.82, 22.93], [2.68, 1.48, 23.14], [5.13, 13.51, 23.14], [2.5, 13.49, 23.88], [0.1, 1.49, 23.88], [3.04, 8.82, 23.98], [4.77, 6.16, 23.98], [4.73, 11.25, 24.16], [3.08, 3.73, 24.16], [1.09, 12.44, 24.65], [1.51, 2.55, 24.65], [1.3, 7.49, 24.7], [3.9, 0.0, 24.89], [3.78, 9.92, 25.18], [4.03, 5.06, 25.18], [2.28, 11.23, 25.63], [0.32, 3.75, 25.63], [0.28, 13.56, 25.81], [2.32, 1.42, 25.81], [5.09, 8.83, 25.92], [2.72, 6.15, 25.92], [2.6, 6.24, 41.43], [2.6, 3.75, 40.51], [1.3, 4.99, 38.36], [3.9, 5.0, 38.36], [2.6, 6.24, 36.21], [2.6, 3.75, 35.35], [2.6, 6.24, 33.39], [2.6, 3.75, 32.52], [1.31, 4.99, 30.34], [3.93, 4.99, 30.34], [2.63, 6.23, 28.14], [2.74, 3.74, 27.38], [2.6, 11.24, 41.43], [2.6, 8.74, 40.51], [1.3, 9.99, 38.36], [3.9, 9.99, 38.36], [2.6, 11.24, 36.21], [2.6, 8.74, 35.35], [2.6, 11.24, 33.39], [2.6, 8.74, 32.52], [1.29, 9.99, 30.34], [3.88, 9.99, 30.34], [2.54, 11.28, 28.17], [2.56, 8.8, 27.3], [5.2, 8.74, 41.43], [5.21, 6.25, 40.51], [3.9, 7.49, 38.36], [1.3, 7.49, 38.36], [5.21, 8.74, 36.21], [5.21, 6.24, 35.35], [5.2, 8.74, 33.39], [5.2, 6.24, 32.52], [3.9, 7.49, 30.34], [1.3, 7.49, 30.33], [5.17, 8.75, 28.14], [0.04, 6.19, 27.3], [2.6, 1.25, 41.43], [2.6, 13.74, 40.51], [1.3, 0.0, 38.36], [3.9, 0.0, 38.36], [2.6, 1.25, 36.21], [2.6, 13.73, 35.35], [2.6, 1.25, 33.39], [2.6, 13.73, 32.52], [1.3, 0.0, 30.35], [3.9, 0.0, 30.35], [2.59, 1.24, 28.15], [2.68, 13.75, 27.33], [5.2, 13.74, 41.43], [5.21, 11.24, 40.51], [3.9, 12.49, 38.36], [1.3, 12.49, 38.36], [5.21, 13.73, 36.21], [5.21, 11.24, 35.35], [5.2, 13.73, 33.39], [5.2, 11.24, 32.52], [3.89, 12.49, 30.35], [1.29, 12.49, 30.35], [0.01, 13.74, 28.15], [5.07, 11.24, 27.38], [5.2, 3.75, 41.43], [5.21, 1.25, 40.51], [3.9, 2.5, 38.36], [1.3, 2.5, 38.36], [5.21, 3.75, 36.21], [5.21, 1.25, 35.35], [5.2, 3.75, 33.39], [5.2, 1.25, 32.52], [3.92, 2.49, 30.35], [1.31, 2.49, 30.35], [0.06, 3.71, 28.17], [5.12, 1.23, 27.33]], "largest_force_eV_per_A": 0.008}, "notes_on_the_results": {"warnings": ["ZrSiS has few states at its Fermi level, which its faces, strain or doping can therefore move, and it's calculated without spin–orbit coupling."]}, "run_times": ["structure search with the learned potential PET-MAD and D3 (198 atoms): 318 s on 16 vCPUs (AMD EPYC).", "r²SCAN+rVV10 potentials and edges of a bulk crystal in our DFT code (36 atoms): 12 s on 16 vCPUs (AMD EPYC).", "HSE06 band edges of a bulk crystal in our DFT code (36 atoms): 21 s on 60 vCPUs (AMD EPYC).", "r²SCAN+rVV10 relaxation of a slab in our DFT code, 3 runs (72 to 198 atoms): 190 to 2,410 s each on 16 vCPUs (Intel Xeon).", "r²SCAN+rVV10 single point of a slab in our DFT code (198 atoms): 545 s on 60 vCPUs (Intel Xeon).", "r²SCAN+rVV10 single point of a slab in our DFT code, 2 runs (72 to 126 atoms): 254 to 365 s each on 16 vCPUs (Intel Xeon)."]}